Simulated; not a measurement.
{"series": "Pairs of Mg on a site of C with a defect on a site of C in diamond, at the charge -1", "what_changes": "the partner", "about": "These values are gathered from the members' own records, and the series may have further members that aren't given here. A pair of members is compared in the methods that have both. The methods disagree on it if two put it in opposite orders, each by more than any stated margin, and it's otherwise too close to tell if one is within that margin. Signs are counted likewise. A percentage is null where the mean size is within the margin. Agreement between methods doesn't show that they're right.", "quantities": [{"quantity": "the relaxation volume with the Fermi level tied to the valence band's edge, in Å³", "methods_and_checks": ["Plane-wave PAW DFT, from supercells' stresses, with each method on its own lattice. Against measurements, and as a share of their mean size, HSE06 missed the volumes of 12 dopants in Si, Ge, GaAs and diamond by 20% on average, the pressure shifts of 16 levels in Si, Ge, GaAs and InP by 19%, and the traceless dipoles of 6 defects in Si and diamond by 26%, with every clear sign right. Most of those levels' shifts are largely the band's own. No other host was checked, and so no oxide or nitride."], "members": [{"member": "Al on a site of C", "HSE06": 16.5, "DD-r²SCAN": 16.5, "r²SCAN": 16.9}, {"member": "As on a site of C", "HSE06": 19.7, "DD-r²SCAN": 19.8, "r²SCAN": 20.2}, {"member": "B on a site of C", "HSE06": 11.2, "DD-r²SCAN": 11.2, "r²SCAN": 11.4}, {"member": "Be on a site of C", "HSE06": 10.7, "DD-r²SCAN": 10.7, "r²SCAN": 10.9}, {"member": "Ge on a site of C", "HSE06": 18.9, "DD-r²SCAN": 19.0, "r²SCAN": 19.4}, {"member": "N on a site of C", "HSE06": 10.0, "DD-r²SCAN": 10.1, "r²SCAN": 10.3}, {"member": "O on a site of C", "HSE06": 12.2, "DD-r²SCAN": 12.3, "r²SCAN": 12.5}, {"member": "Si on a site of C", "HSE06": 16.5, "DD-r²SCAN": 16.6, "r²SCAN": 17.0}, {"member": "Sn on a site of C", "HSE06": 23.8, "DD-r²SCAN": 24.0, "r²SCAN": 24.5}, {"member": "a vacancy of C", "HSE06": 6.2, "DD-r²SCAN": 6.2, "r²SCAN": 6.2}], "agreement": {"margin": 0.7, "all methods": {"on_each_member's_sign": {"agree": 10, "disagree": 0}, "on_each_pair's_order": {"agree": 42, "disagree": 0, "too_close_to_tell": 3}}, "DD-r²SCAN against HSE06": {"on_each_member's_sign": {"agree": 10, "disagree": 0}, "on_each_pair's_order": {"agree": 42, "disagree": 0, "too_close_to_tell": 3}, "mean_difference": 0.07, "mean_absolute_difference_as_percent_of_the_mean_size": 0.5, "mean_absolute_difference_in_changes_between_members_as_percent_of_their_mean_size": 1.1}, "r²SCAN against HSE06": {"on_each_member's_sign": {"agree": 10, "disagree": 0}, "on_each_pair's_order": {"agree": 42, "disagree": 0, "too_close_to_tell": 3}, "mean_difference": 0.36, "mean_absolute_difference_as_percent_of_the_mean_size": 2.5, "mean_absolute_difference_in_changes_between_members_as_percent_of_their_mean_size": 3.7}}}]}